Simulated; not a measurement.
{"property": "how strain changes a point defect's energies", "host": "β-Ga2O3", "formula": "Ga2O3", "defect": "Be on a site of Ga paired with Hf on a site of Ga", "symbol": "Be_Ga–Hf_Ga", "method": "Plane-wave PAW DFT, in a supercell of 170 sites with one k-point away from Γ, Gaussian smearing of 0.01 eV and no symmetry, at 0 K and without vibrations, dispersion or spin–orbit coupling. Each charge starts from its own lowest site, structure and spin, which a search of many sites, rebonded shapes and random moves had found in r²SCAN and HSE06, without strain and with an older build. HSE06 relaxed the atoms to 0.005 eV/Å without strain, and to 0.01 at each strain of the series. DD-r²SCAN and r²SCAN each moved the atoms again, without strain. Each method has its own lattice and elastic constants, and its cutoff's middle is 510 eV in HSE06, 570 eV in DD-r²SCAN and 570 eV in r²SCAN. DD-r²SCAN is a dielectric-dependent global hybrid on r²SCAN, whose 26.5% of exact exchange is the inverse of r²SCAN's optical permittivity. G₀W₀ gives only the slope of the host's gap, on r²SCAN's orbitals and lattice and among 4×2×2 k-points, and warned that its gap or screening isn't converged. Each relaxed cell was searched for lower electronic states, with an open shell's net spin held. A strained one starts from the unstrained structure and magnetic order, so another form may come lower under strain. Dipoles come from the stress less the perfect supercell's, averaged over the defect's own symmetry. Charged formation energies have Kumagai and Oba's correction, with r²SCAN's static permittivity and its slope in the strain. Their dipoles take the band edge's own slope, in place of the program's estimated offset.", "known_error": "Against measurements, and as a share of their mean size, HSE06 missed the volumes of 12 dopants in Si, Ge, GaAs and diamond by 20% on average, the pressure shifts of 16 levels in Si, Ge, GaAs and InP by 19%, and the traceless dipoles of 6 defects in Si and diamond by 26%, with every clear sign right. Most of those levels' shifts are largely the band's own. No other host was checked, and so no oxide or nitride.", "definitions": "Strain and stress are positive in tension. The conventional cell's a lies along x and its b in the plane of x and y, and tensors are listed as xx, yy, zz, yz, xz and xy. The elastic dipole is minus the formation energy's slope in the strain, with the atoms' chemical potentials fixed. The relaxation volume is that energy's slope in the pressure, where 1 Å³ is 6.24 meV/GPa. It's the crystal's change of volume at a fixed number of sites. An atom's listed neighbours are only its nearest, and may leave out bonds that are over about a tenth longer. A charged defect's values depend on where its electrons go, and have the Fermi level tied to the valence band's top unless they name the conduction band. Where a strain splits either edge, dipoles and slopes take its mean, while the series takes the highest valence state and the lowest conduction one. Under biaxial strain the crystal is a film on the named plane with a free face, and under uniaxial stress a bar along the named direction with free sides, both by linear elasticity. The values hold only for the printed form and its copies under the host's symmetry. Any form on an unlike site or along an unlike bond wasn't strained, though it can lie close in energy and have slopes of the other sign.", "notes": ["All the methods share a supercell and k-point that needn't have the host's symmetry. Where an unpaired electron has nearly equal orbitals to choose from, that can pick one or turn the dipole."], "host_crystal": {"space_group": "C2/m", "a_b_c_Å": {"HSE06": [12.279, 3.042, 5.808], "DD-r²SCAN": [12.163, 3.017, 5.77], "r²SCAN": [12.256, 3.04, 5.809]}, "β_in_HSE06_degrees": 103.8, "volume_per_atom_Å3": {"HSE06": 10.53, "DD-r²SCAN": 10.28, "r²SCAN": 10.51}, "bulk_modulus_GPa": {"HSE06": 181, "DD-r²SCAN": 197, "r²SCAN": 181}, "elastic_constants_in_HSE06_GPa": {"C11": 246, "C12": 127, "C13": 135, "C15": -19, "C22": 357, "C23": 81, "C25": 14, "C33": 358, "C35": 8, "C44": 52, "C46": 18, "C55": 76, "C66": 99}, "band_gap_eV": {"HSE06": 4.19, "DD-r²SCAN": 5.74, "r²SCAN": 3.02}, "gap_under_pressure_meV_per_GPa": {"HSE06": 46.3, "DD-r²SCAN": 44.7, "r²SCAN": 45.0, "G₀W₀": 53.8}, "dipole_to_add_per_unit_charge_for_the_conduction_band_in_HSE06_eV": [8.4, 7.8, 9.0, 0.0, -0.6, 0.0]}, "states": [{"charge": 1, "net_spin_μB": 1, "structure_in_HSE06": {"point_group_within_0.04_Å": "1", "in_words": "One Be has 3 O at 1.60 to 1.68 Å and 1 O at 1.88 Å, and lies 0.24 Å from a site of Ga, which in the perfect crystal has 4 neighbours at a mean 1.84 Å. One Hf has 6 O at 2.02 to 2.14 Å, and lies on a site of Ga, which in the perfect crystal has 6 neighbours at a mean 2.00 Å. The largest moments, in μB, are 0.86 on O.", "nearest_atoms_Å": ["Be 0.77 0.75 -1.24", "Hf -0.77 -0.75 1.24", "O 1.62 2.10 -1.17", "O 1.60 -0.63 -1.15", "O -0.57 0.77 -0.23", "O 0.32 0.74 -3.07", "O -1.15 0.82 2.45", "O 1.21 -0.79 1.62", "O -1.14 -2.36 2.44", "O -2.77 -0.77 0.55", "O -0.66 -2.32 -0.21"]}, "Bader_charges_and_volumes_in_HSE06": "Be +1.76 e and 1.5 Å³; Hf +2.78 e and 9.6 Å³; the perfect host's Ga +2.01 e and 7.7 Å³; the perfect host's O -1.34 e and 12.4 Å³", "elastic_dipole_eV": {"HSE06": [0.6, 0.8, 3.6, 0.0, 1.5, -0.1], "DD-r²SCAN": [1.3, 1.9, 4.4, 0.0, 1.8, -0.1], "r²SCAN": [0.2, 0.5, 1.9, 0.0, 0.9, -0.1]}, "relaxation_volume_Å3": {"HSE06": 1.4, "DD-r²SCAN": 1.9, "r²SCAN": 0.7}, "relaxation_volume_with_the_Fermi_level_at_the_conduction_band_Å3": {"HSE06": 8.8, "DD-r²SCAN": 9.1, "r²SCAN": 7.9}, "slopes_of_the_formation_energy": {"meV_per_%_of_biaxial_strain": {"(0 0 1)": {"HSE06": 5, "DD-r²SCAN": -7, "r²SCAN": 4}}, "meV_per_%_of_strain_under_uniaxial_stress": {"[1 0 0]": {"HSE06": 3, "DD-r²SCAN": 0, "r²SCAN": 3}}}}, {"charge": 0, "net_spin_μB": 0, "structure_in_HSE06": {"point_group_within_0.1_Å": "1", "in_words": "One Be has 4 O at 1.63 to 1.75 Å, and lies on a site of Ga, which in the perfect crystal has 4 neighbours at a mean 1.84 Å. One Hf has 6 O at 1.97 to 2.26 Å, and lies 0.19 Å from a site of Ga, which in the perfect crystal has 6 neighbours at a mean 2.00 Å.", "nearest_atoms_Å": ["Be 0.09 -0.75 1.42", "Hf -0.09 0.75 -1.42", "O 0.98 -2.10 1.64", "O 0.96 0.67 1.56", "O -0.38 -0.81 -0.25", "O -1.23 -0.71 2.57", "O -0.42 2.42 -0.36", "O 1.93 0.80 -1.26", "O -2.04 0.80 -2.25", "O 0.08 -0.72 -3.00", "O 0.07 2.35 -3.00"]}, "Bader_charges_and_volumes_in_HSE06": "Be +1.76 e and 1.5 Å³; Hf +2.75 e and 9.8 Å³", "elastic_dipole_eV": {"HSE06": [-0.7, -1.3, -1.9, 0.1, 0.7, 0.1], "DD-r²SCAN": [-0.3, -0.5, -1.8, 0.2, 0.8, 0.2], "r²SCAN": [-0.8, -1.0, -2.2, 0.1, 0.7, 0.1]}, "relaxation_volume_Å3": {"HSE06": -1.1, "DD-r²SCAN": -0.6, "r²SCAN": -1.1}, "slopes_of_the_formation_energy": {"meV_per_%_of_biaxial_strain": {"(0 0 1)": {"HSE06": 8, "DD-r²SCAN": -4, "r²SCAN": 4}}, "meV_per_%_of_strain_under_uniaxial_stress": {"[1 0 0]": {"HSE06": -5, "DD-r²SCAN": -7, "r²SCAN": -4}}}}], "levels": [{"transition": "(+1/0)", "notes": ["These charges' lowest forms are different centres, on unlike sites, along unlike axes or with their parts exchanged. So this level and its shifts hold only if the defect can move from one to the other.", "In r²SCAN it lies outside the gap."], "above_the_valence_band_eV": {"HSE06": 0.74, "DD-r²SCAN": 1.52, "r²SCAN": -0.08}, "growth_of_its_distance_from_the_valence_band_meV_per_GPa": {"HSE06": -15, "DD-r²SCAN": -16, "r²SCAN": -11}, "growth_of_its_distance_from_the_conduction_band_meV_per_GPa": {"HSE06": 61, "DD-r²SCAN": 60, "r²SCAN": 56}}], "agreement_of_the_methods": "Each of the defect's volumes and slopes has 3 methods. Of the 5 that aren't close to zero, they agree on every sign, and their range is a median 30% of the largest size. They agree on the order of the charges' volumes.", "series_in_HSE06": {"hydrostatic_pressure": {"volume_change_%": [-1.5, 0.0, 1.5], "pressure_GPa": [2.8, 0.0, -2.63], "band_gap_eV": [4.316, 4.19, 4.065], "charge_+1": {"change_in_formation_energy_meV": [22, 0, -25], "the_same_at_the_conduction_band_meV": [148, 0, -150], "mean_distance_from_Be_to_its_3_nearest_O_Å": [1.622, 1.629, 1.634], "mean_distance_from_Hf_to_its_6_nearest_O_Å": [2.072, 2.078, 2.084]}, "charge_0": {"change_in_formation_energy_meV": [-20, 0, 16], "mean_distance_from_Be_to_its_4_nearest_O_Å": [1.684, 1.695, 1.707], "mean_distance_from_Hf_to_its_5_nearest_O_Å": [2.054, 2.059, 2.065]}, "(+1/0)_between_different_centres_above_the_valence_band_eV": [0.702, 0.744, 0.785]}, "biaxial_strain_on_(0 0 1)": {"strain_%": [-2.0, -1.0, 0.0, 1.0, 2.0], "stress_GPa": [-7.17, -3.62, 0.0, 3.62, 7.17], "volume_change_per_unit_strain": 1.39, "band_gap_eV": [4.386, 4.293, 4.19, 4.038, 3.861], "rise_of_the_valence_top_beyond_its_mean_slope_meV": [-2, -1, 0, 41, 98], "charge_+1": {"change_in_formation_energy_meV": [-17, -8, 0, 44, 98], "the_same_at_the_conduction_band_meV": [178, 95, 0, -108, -231], "mean_distance_from_Be_to_its_3_nearest_O_Å": [1.6, 1.614, 1.629, 1.644, 1.659], "mean_distance_from_Hf_to_its_6_nearest_O_Å": [2.066, 2.072, 2.078, 2.084, 2.091]}, "charge_0": {"change_in_formation_energy_meV": [-16, -8, 0, 6, 8], "mean_distance_from_Be_to_its_4_nearest_O_Å": [1.679, 1.687, 1.695, 1.704, 1.713], "mean_distance_from_Hf_to_its_5_nearest_O_Å": [2.048, 2.054, 2.059, 2.065, 2.072]}, "(+1/0)_between_different_centres_above_the_valence_band_eV": [0.745, 0.743, 0.744, 0.706, 0.655]}, "uniaxial_stress_along_[1 0 0]": {"strain_%": [-1.0, 0.0, 1.0], "stress_GPa": [-1.6, 0.0, 1.59], "volume_change_per_unit_strain": 0.39, "band_gap_eV": [4.221, 4.19, 4.157], "charge_+1": {"change_in_formation_energy_meV": [-4, 0, 6], "the_same_at_the_conduction_band_meV": [27, 0, -27], "mean_distance_from_Be_to_its_3_nearest_O_Å": [1.626, 1.629, 1.631], "mean_distance_from_Hf_to_its_6_nearest_O_Å": [2.077, 2.078, 2.079]}, "charge_0": {"change_in_formation_energy_meV": [5, 0, -5], "mean_distance_from_Be_to_its_4_nearest_O_Å": [1.693, 1.695, 1.697], "mean_distance_from_Hf_to_its_5_nearest_O_Å": [2.057, 2.059, 2.061]}, "(+1/0)_between_different_centres_above_the_valence_band_eV": [0.753, 0.744, 0.733]}}, "run_times": ["HSE06 relaxation and search for lower states of the perfect supercell, in the DFT code (170 atoms): 29 s on one H200.", "HSE06 relaxation and search for lower states, in the DFT code, 2 runs (170 atoms): 33 to 44 s each on one H100.", "HSE06 relaxations and searches for lower states under strain of the perfect supercell, in the DFT code, 2 runs (170 atoms): 53 to 57 s each on one H200.", "HSE06 relaxations and searches for lower states under strain of the perfect supercell, in the DFT code (170 atoms): 91 s on one H100.", "HSE06 relaxations and searches for lower states under strain, in the DFT code, 2 runs (170 atoms): 202 to 260 s each on one H100.", "DD-r²SCAN relaxation and search for lower states of the perfect supercell, in the DFT code (170 atoms): 42 s on one H200.", "DD-r²SCAN relaxation and search for lower states, in the DFT code, 2 runs (170 atoms): 53 to 64 s each on one H100.", "r²SCAN relaxation and search for lower states of the perfect supercell, in the DFT code (170 atoms): 139 s on 8 vCPUs (AMD EPYC).", "r²SCAN relaxation and search for lower states, in the DFT code, 2 runs (170 atoms): 384 to 525 s each on 8 vCPUs (AMD EPYC 9755)."]}